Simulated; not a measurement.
{"reaction": "Hf(MeCp)2(CH3)2 + cyclo[NHSiH2NHSiH2] → Hf(NHSiH2NHSiH2CH3)(MeCp)2(CH3)", "site": "cyclo[NHSiH2NHSiH2] stands for a silazane ring of two Si. The surface is silicon nitride.", "what": "Exchange, which opens the ring. It breaks Hf–C and Si–N, and makes Hf–N and Si–C.", "abbreviations": {"MeCp": "methylcyclopentadienyl, C6H7"}, "about": "In area-selective deposition, unwanted growth often starts at a few sites or flaws of the surface that should stay bare. This is one first reaction at such a site, of a precursor, a fragment of one, an inhibitor, a co-reactant or a by-product. The second reactant is a small molecule that stands for one site of a surface, and its other groups only cap the bonds that would go on into the solid. It's free in the gas, so it lacks the solid's stiffness, crowding and neighbouring sites, and a cap that bends round and binds can set a value or a trend. Each molecule is taken as a monomer, though some dimerise, as many of Al's do. The entropies and rates are those of two free molecules, so they don't give a chance of sticking to a surface. The reaction was listed by rule, so the same pair may react faster in another way, and its molecules may never have been made. A complex may be held by a cap, and needn't be the lowest. Formulas show which atoms were joined at the start, and no multiple bonds.", "method": {"program": "PySCF 2.15.1, in Gaussian basis sets with density fitting. Elements beyond Kr have scalar-relativistic core potentials, and lighter ones no relativity.", "search": "The learned potential OrbMol-v2 searched each molecule's shapes, conformers and spins. It sought the path from random guesses with the bonds half made, and by drawing the free molecules together, and followed each saddle down on both sides. Isomers of one complex are taken to interconvert freely.", "structures": "The lowest few forms of each molecule and the lowest path's saddles were relaxed in ωB97X-D3(BJ), in def2-TZVP with def2-SVP on C and H. So were that path's intermediates, and the reactants' complex and the deepest one where the potential binds them by over 34 kJ/mol, in one whole spin. That functional also gave the harmonic vibrations (by finite differences), the dipoles, the Mayer bond orders and the Hirshfeld charges, whose free atoms are spherical, spin-restricted Hartree–Fock ones.", "energies": "Single points on those structures in def2-TZVPD, with no counterpoise correction. ωB97M-V is the main method, and each molecule has the spin that is lowest in it. Open shells are unrestricted, and so is a singlet saddle, pair's complex or molecule with a partly filled d shell, where ωB97X-D3(BJ) finds that lower. Those states were tested for stability only in that functional, from which the others start. The d⁰ molecules of Cr, Ru and Os were tested too, unless a doubt says otherwise, but are taken as open shells only where all four functionals prefer that by 8 kJ/mol or more, since exact exchange favours it. Other singlet molecules are restricted and untested. r²SCAN has no exact exchange, and usually puts barriers too low. Spin–orbit coupling is left out, but for the levels of free O, OH and halogen atoms, which are from separate first-order PBE0 runs in our DFT code.", "thermal_terms": "Ideal gases at 1 bar, of rigid rotors with unscaled harmonic vibrations, each in one conformer. The entropy of modes under about 100 cm⁻¹ is damped by Grimme's formula. All the methods share these terms.", "rates": "Transition-state theory from the free reactants over each saddle, with Eckart's tunnelling. That is in series with their meeting, as hard spheres 5 Å across, and with the products' parting, by detailed balance with such a meeting (or for a single product, with its falling apart at kT/h). They're forward rates, in the limit of high pressure, with any complex in a steady state. An error of 10 kJ/mol changes one eightfold at 300 °C. The shared entropies' error can be tenfold too, and isn't in the spread."}, "known_errors": ["Against measurements on small molecules, ωB97M-V missed three of our five marks. Its reaction enthalpies are off by 7 kJ/mol on average (8%) in 27 cases with no transition metal, which passed, and by 20 (24%) in 14 with one, which missed. Its 16 rates of abstraction are off threefold on average, which passed. Its 12 other rates are off twentyfold, and their changes between like cases by 106%, which missed. The worst are its only two of transition metals: Ti(NMe2)4 with NH3 is ten million times too slow, for no known reason, and Fe(CO)4 with H2, which changes spin, 20,000 times too fast. Its 20 activation energies are off by 7 kJ/mol (42%), which missed. In that order CCSD(T), which lacks that Ti case, is off by 6%, 16%, elevenfold, eightfold and 21%. Four more cases have no calculated rate. Nearly all the rates are of silanes and germanes, and none is of Mo, W, Ru, Rh or Ir, nor of an exchange between centres, a silylation, an addition to an oxo or a transfer of O.", "In 47 random cases with a rate, most of them small, a separate search from other random starts gave one over ten times higher in 1 (2%), by 300,000 times, and over ten times lower in 2.", "DFT refines only the potential's lowest saddle for a stage, unless that fails. ", "No site's model was checked against a measurement on a surface. So a small difference between two sites may be chance."], "molecules": {"Hf(MeCp)2(CH3)2": {"spin": "singlet", "reacting_bonds": ["Hf–C 2.26 Å, order 1.08"], "charges_e": ["Hf +0.53"], "dipole_D": 1.94, "symmetry_number": 2}, "cyclo[NHSiH2NHSiH2]": {"spin": "singlet", "reacting_bonds": ["Si–N 1.73 Å, order 1.05"], "charges_e": ["Si +0.42"], "dipole_D": 0.0, "symmetry_number": 4}, "Hf(NHSiH2NHSiH2CH3)(MeCp)2(CH3)": {"spin": "singlet", "reacting_bonds": ["Hf–N 2.09 Å, order 0.98", "Si–C 1.87 Å, order 1.11"], "charges_e": ["Hf +0.55", "Si +0.36"], "dipole_D": 1.58, "symmetry_number": 1}}, "the_parted_bond_in_the_product": "Hf–C 4.98 Å, order 0.00", "reaction_enthalpy_at_298_K_kJ_mol": {"ωB97M-V": -155.3, "PW6B95-D3(BJ)": -155.5, "PBE0-D3(BJ)": -157.6, "r²SCAN-D4": -155.2, "range": "2.4 kJ/mol, 2% of their mean size", "signs": "agree"}, "of_which_zero_point_kJ_mol": 9.6, "reaction_entropy_at_298_K_J_mol_K": -175.5, "ωB97M-V_reaction_free_energy_at_1_bar_kJ_mol": {"100 °C": -88.8, "200 °C": -69.7, "300 °C": -50.6, "400 °C": -31.4}, "paths": [{"whole_spin": "singlet", "tries": 208, "path": "The lowest found. A lower one may exist.", "stages": [{"imaginary_mode_cm-1": "146i", "enthalpy_over_the_free_reactants_at_298_K_kJ_mol": {"ωB97M-V": 45.9, "PW6B95-D3(BJ)": 29.5, "PBE0-D3(BJ)": 42.1, "r²SCAN-D4": 52.4, "range": "22.9 kJ/mol, 54% of their mean size", "signs": "agree"}, "of_which_zero_point_kJ_mol": 17.3, "entropy_at_298_K_J_mol_K": -223.8, "parting": ["Hf–C 2.56 Å, order 0.67", "Si–N 1.81 Å, order 0.83"], "forming": ["Hf–N 2.35 Å, order 0.43", "Si–C 2.38 Å, order 0.41"], "other_bonds_between_the_two": ["Hf–Si 3.23 Å, order 0.17"], "charge_on_the_first_reactants_atoms_e": 0.05, "structure_Å": "Hf 0.00 0.00 0.00; C -2.08 -0.96 -0.29; H -2.65 -0.55 -1.14; H -2.00 -2.05 -0.46; H -2.73 -0.84 0.60; C 2.14 -0.05 1.41; H 3.08 -0.62 1.37; H 2.35 0.81 0.75; H 2.09 0.38 2.43; C -2.22 1.11 2.66; H -2.80 0.22 2.39; H -1.61 0.88 3.54; H -2.94 1.89 2.96; C -1.37 1.60 1.52; C -0.01 1.99 1.60; H 0.60 1.95 2.50; C 0.41 2.44 0.33; H 1.40 2.83 0.08; C -0.70 2.34 -0.55; H -0.72 2.65 -1.60; C -1.79 1.82 0.18; H -2.78 1.62 -0.21; C 2.49 1.51 -2.12; H 1.90 2.44 -2.25; H 3.16 1.64 -1.26; H 3.12 1.40 -3.02; C 1.59 0.32 -1.95; C 1.94 -0.91 -1.35; H 2.88 -1.12 -0.84; C 0.86 -1.82 -1.49; H 0.82 -2.85 -1.13; C -0.15 -1.16 -2.25; H -1.09 -1.59 -2.55; C 0.29 0.15 -2.50; H -0.26 0.90 -3.07; N -0.28 -1.46 1.82; H -0.37 -0.74 2.53; Si -1.12 -2.98 2.21; H -2.13 -3.49 1.26; H -1.80 -2.81 3.53; N 0.39 -3.73 2.18; H 0.68 -4.70 2.15; Si 1.34 -2.24 1.91; H 2.23 -2.65 0.80; H 2.08 -1.95 3.16"}]}], "rates": {"°C": [100, 200, 300, 400], "log10_rate_constant_cm3_per_molecule_and_s": {"ωB97M-V": [-24.6, -23.1, -22.1, -21.4], "PW6B95-D3(BJ)": [-22.3, -21.3, -20.6, -20.1], "PBE0-D3(BJ)": [-24.0, -22.7, -21.7, -21.1], "r²SCAN-D4": [-25.5, -23.8, -22.7, -21.9], "range": [3.2, 2.5, 2.1, 1.8]}, "ωB97M-V_log10_chance_per_collision": [-15.0, -13.5, -12.6, -11.9], "ωB97M-V_limited_at_300_°C_by": "a saddle", "ωB97M-V_tunnelling_factor_at_the_highest_saddle": [1.0, 1.0, 1.0, 1.0]}, "doubts": ["Some of these results are doubtful; see the notes after them."], "notes_on_the_results": {"doubts": ["cyclo[NHSiH2NHSiH2] has an imaginary mode, of 164i cm⁻¹, which is counted as real. A lower structure may lie near."]}, "run_times": ["search over shapes, conformers and spins, with the learned potential OrbMol-v2, 2 runs (35 to 45 atoms): 327 to 703 s each on 16 vCPUs (AMD EPYC).", "ωB97X-D3(BJ) relaxations and vibrations, and single points in four functionals, in PySCF (35 atoms): 4,568 s on 16 vCPUs (AMD EPYC).", "search over shapes, conformers and spins, with the learned potential OrbMol-v2 (10 atoms): 28 s on 4 vCPUs (AMD EPYC).", "ωB97X-D3(BJ) relaxations and vibrations, and single points in four functionals, in PySCF (10 atoms): 187 s on 8 vCPUs (AMD EPYC).", "ωB97X-D3(BJ) relaxations and vibrations, and single points in four functionals, in PySCF (45 atoms): 10,450 s on 32 vCPUs (AMD EPYC).", "search for a reaction's path, with the learned potential OrbMol-v2 (45 atoms): 3,761 s on 16 vCPUs (AMD EPYC).", "ωB97X-D3(BJ) saddle search and vibrations, and single points in four functionals, in PySCF (45 atoms): 14,253 s on 32 vCPUs (AMD EPYC).", "search for a reaction's path, with the learned potential OrbMol-v2 (45 atoms): 2,526 s on 32 vCPUs (AMD EPYC)."]}